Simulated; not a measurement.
{"series": "Adsorption of BF3 on α-Al₂O₃(0001)", "what_changes": "how the surface is ended", "about": "These values are gathered from the members' own records, and the series may have further members that aren't given here. A pair of members is compared in the methods that have both. The methods disagree on it if two put it in opposite orders, each by more than any stated margin, and it's otherwise too close to tell if one is within that margin. Signs are counted likewise. A percentage is null where the mean size is within the margin. Agreement between methods doesn't show that they're right.", "quantities": [{"quantity": "adsorption energy, in eV", "methods_and_checks": ["Plane-wave PAW DFT, with one adsorbate in a periodic slab's cell. A learned potential proposed the poses, r²SCAN+rVV10 relaxed the best, and the other functionals took its lowest structure, which they relaxed again on metals and left as it was elsewhere, so another form may be lower in them. Each value is for the lowest structure found in which the adsorbate stays whole, counted from the clean slab and the free adsorbate, and is negative for binding. A member that reacted in every start, or in effect in its lowest structure, is missing. Reactions weren't searched for and no barrier was calculated, so a member with no remark on a lower product may be only metastable too. Members can also differ in their cell, as each one's coverage shows, and unlike surfaces in their slab's thickness and in how fully they're ended."], "members": [{"member": "bare α-Al₂O₃(0001)", "note": "0.7 per nm²; F bonded to the surface's Al at 1.76 Å, with 1 B–F bond much stretched; its class is unchecked against measurements; its own record has a doubt", "r²SCAN+rVV10": -1.79, "rev-vdW-DF2": -1.55, "RPBE-D3": -1.36, "HSE06-D3": -1.63, "ωB97M-V": -1.74}, {"member": "fluorinated α-Al₂O₃(0001), with 15.3 bridging F per nm²", "note": "0.7 per nm²; no bond to the surface; its class is unchecked against measurements", "r²SCAN+rVV10": -0.26, "rev-vdW-DF2": -0.17, "RPBE-D3": -0.16, "HSE06-D3": -0.2, "ωB97M-V": -0.23}, {"member": "hydroxylated α-Al₂O₃(0001), with 15.3 bridging OH per nm²", "note": "0.7 per nm²; B bonded to the surface's O at 1.54 Å, hydrogen-bonded; its class is unchecked against measurements", "r²SCAN+rVV10": -1.59, "rev-vdW-DF2": -1.41, "RPBE-D3": -1.27, "HSE06-D3": -1.48, "ωB97M-V": -1.55}], "agreement": {"margin": 0.05, "all methods": {"on_each_member's_sign": {"agree": 3, "disagree": 0}, "on_each_pair's_order": {"agree": 3, "disagree": 0}}, "rev-vdW-DF2 against r²SCAN+rVV10": {"on_each_member's_sign": {"agree": 3, "disagree": 0}, "on_each_pair's_order": {"agree": 3, "disagree": 0}, "mean_difference": 0.17, "mean_absolute_difference_as_percent_of_the_mean_size": 14.0, "mean_absolute_difference_in_changes_between_members_as_percent_of_their_mean_size": 9.8}, "RPBE-D3 against r²SCAN+rVV10": {"on_each_member's_sign": {"agree": 3, "disagree": 0}, "on_each_pair's_order": {"agree": 3, "disagree": 0}, "mean_difference": 0.283, "mean_absolute_difference_as_percent_of_the_mean_size": 23.4, "mean_absolute_difference_in_changes_between_members_as_percent_of_their_mean_size": 21.6}, "HSE06-D3 against r²SCAN+rVV10": {"on_each_member's_sign": {"agree": 3, "disagree": 0}, "on_each_pair's_order": {"agree": 3, "disagree": 0}, "mean_difference": 0.11, "mean_absolute_difference_as_percent_of_the_mean_size": 9.1, "mean_absolute_difference_in_changes_between_members_as_percent_of_their_mean_size": 6.5}, "ωB97M-V against r²SCAN+rVV10": {"on_each_member's_sign": {"agree": 3, "disagree": 0}, "on_each_pair's_order": {"agree": 3, "disagree": 0}, "mean_difference": 0.04, "mean_absolute_difference_as_percent_of_the_mean_size": 3.3, "mean_absolute_difference_in_changes_between_members_as_percent_of_their_mean_size": 1.3}}}]}